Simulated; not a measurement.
{"series": "Local modes of N_O–N_O in anatase TiO₂, by charge", "what_changes": "the charge", "about": "These values are gathered from the members' own records, and the series may have further members that aren't given here. A pair of members is compared in the methods that have both. The methods disagree on it if two put it in opposite orders, each by more than any stated margin, and it's otherwise too close to tell if one is within that margin. Signs are counted likewise. A percentage is null where the mean size is within the margin. Agreement between methods doesn't show that they're right.", "quantities": [{"quantity": "the harmonic wavenumber of the highest local vibrational mode of the defect's light atoms and their neighbours, in cm⁻¹", "methods_and_checks": ["Plane-wave PAW DFT in VASP, by finite displacements, in cells of 64 to 224 sites. Each method relaxes the defect itself, on one fixed lattice. A mode counts as local only outside the host's phonon bands, so a defect with none may still vibrate faster than one whose mode lies in a gap between them. Another method's value is for the mode that is highest in r²SCAN, though it may not be that method's own highest. It's r²SCAN's value times their ratio, which may be from a smaller cell or fewer k-points. A small v is a vacancy. For modes of heavier atoms, r²SCAN passed a check against 45 measured lines in semiconductors, with none in an oxide. It found no mode for one. Its harmonic values of the rest were 2.0% off on average and 9% at worst, and its changes between defects in one host were 8% off, with the right sign in 269 of the 270 that were over 3%. HSE06 was about 2% off, and PBEsol and RPBE 3 to 4% too low."], "members": [{"member": "+2", "note": "In r²SCAN it lies 77% above the host's phonon bands. The light atom with the largest share is N (50%), which is nearest to N at 1.23 Å and Ti at 1.99 Å.", "r²SCAN": 1567.0, "HSE06": 1636.0, "PBEsol": 1556.0, "RPBE": 1525.0}, {"member": "+4", "note": "In r²SCAN it lies 164% above the host's phonon bands. The light atom with the largest share is N (50%), which is nearest to N at 1.11 Å and Ti at 2.42 Å.", "r²SCAN": 2340.0, "PBEsol": 2260.0, "RPBE": 2252.0}], "agreement": {"margin": 10.0, "all methods": {"on_each_member's_sign": {"agree": 2, "disagree": 0}, "on_each_pair's_order": {"agree": 1, "disagree": 0}}, "PBEsol against r²SCAN": {"on_each_member's_sign": {"agree": 2, "disagree": 0}, "on_each_pair's_order": {"agree": 1, "disagree": 0}, "mean_difference": -45.5, "mean_absolute_difference_as_percent_of_the_mean_size": 2.3, "mean_absolute_difference_in_changes_between_members_as_percent_of_their_mean_size": 8.9}, "RPBE against r²SCAN": {"on_each_member's_sign": {"agree": 2, "disagree": 0}, "on_each_pair's_order": {"agree": 1, "disagree": 0}, "mean_difference": -65.0, "mean_absolute_difference_as_percent_of_the_mean_size": 3.3, "mean_absolute_difference_in_changes_between_members_as_percent_of_their_mean_size": 6.0}}}]}